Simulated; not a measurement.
{"series": "Diffusion of F along the Σ11 (113)[1-10] symmetric tilt boundary of metals", "what_changes": "the host", "about": "These values are gathered from the members' own records, and the series may have further members that aren't given here. A pair of members is compared in the methods that have both. The methods disagree on it if two put it in opposite orders, each by more than any stated margin, and it's otherwise too close to tell if one is within that margin. Signs are counted likewise. A percentage is null where the mean size is within the margin. Agreement between methods doesn't show that they're right.", "quantities": [{"quantity": "activation energy in the easiest direction, in eV", "methods_and_checks": [{"for": ["Al (fcc)", "Cu (fcc)", "Mo (bcc)", "Rh (fcc)", "Ag (fcc)", "W (bcc)", "Ir (fcc)", "Au (fcc)"], "about": "r²SCAN forms and saddles in the DFT code, from a learned potential's search, with the other methods as single points on those structures, scaled to their own lattices. They're at 0 K, with one defect in a small periodic cell. Each activation energy counts from the lowest state in its own cell, so a boundary that binds the mover can have a higher one than the crystal and still carry more. H, B, C, N and O were made to travel only as interstitials. This sort missed its lab check, of activation energies in metals. Differences between guests in one metal were off by 0.41 eV, or 148% of their measured size. Differences between metals' self-diffusion were off by 0.50 eV, or 54% of their measured size. Most guests' measurements are of the triple product, which includes segregation, and were compared with the route's top over the guest in the perfect crystal. The median of three of our higher-energy boundaries stood for a polycrystal. Each was taken in its easiest direction, though a real polycrystal needs the harder ones too."}, {"for": ["Co (fcc)"], "about": "Each activation energy counts from the lowest state in its own cell, so a boundary that binds the mover can have a higher one than the crystal and still carry more. H, B, C, N and O were made to travel only as interstitials. This sort missed its lab check, of activation energies in metals. Differences between guests in one metal were off by 0.41 eV, or 148% of their measured size. Differences between metals' self-diffusion were off by 0.50 eV, or 54% of their measured size. Most guests' measurements are of the triple product, which includes segregation, and were compared with the route's top over the guest in the perfect crystal. The median of three of our higher-energy boundaries stood for a polycrystal. Each was taken in its easiest direction, though a real polycrystal needs the harder ones too."}], "members": [{"member": "Al (fcc)", "r²SCAN": 0.94, "PBEsol": 0.68, "RPBE": 0.8}, {"member": "Co (fcc)"}, {"member": "Cu (fcc)", "r²SCAN": 0.84, "PBEsol": 0.9, "RPBE": 0.79}, {"member": "Mo (bcc)", "r²SCAN": 0.35, "PBEsol": 0.38, "RPBE": 0.32}, {"member": "Rh (fcc)", "r²SCAN": 1.52, "PBEsol": 1.6, "RPBE": 1.51}, {"member": "Ag (fcc)", "r²SCAN": 0.54, "PBEsol": 0.71, "RPBE": 0.52}, {"member": "W (bcc)", "r²SCAN": 0.67, "PBEsol": 0.67, "RPBE": 0.68}, {"member": "Ir (fcc)", "r²SCAN": 2.78, "PBEsol": 2.6, "RPBE": 2.51}, {"member": "Au (fcc)", "r²SCAN": 0.66, "PBEsol": 0.88, "RPBE": 0.48}]}, {"quantity": "segregation energy of the lowest state, in eV (negative where it's bound)", "methods_and_checks": [{"for": ["Al (fcc)", "Cu (fcc)", "Mo (bcc)", "Rh (fcc)", "Ag (fcc)", "W (bcc)", "Ir (fcc)", "Au (fcc)"], "about": "r²SCAN forms and saddles in the DFT code, from a learned potential's search, with the other methods as single points on those structures, scaled to their own lattices. They're at 0 K, with one defect in a small periodic cell. Each activation energy counts from the lowest state in its own cell, so a boundary that binds the mover can have a higher one than the crystal and still carry more. H, B, C, N and O were made to travel only as interstitials. This sort missed its lab check, of activation energies in metals. Differences between guests in one metal were off by 0.41 eV, or 148% of their measured size. Differences between metals' self-diffusion were off by 0.50 eV, or 54% of their measured size. Most guests' measurements are of the triple product, which includes segregation, and were compared with the route's top over the guest in the perfect crystal. The median of three of our higher-energy boundaries stood for a polycrystal. Each was taken in its easiest direction, though a real polycrystal needs the harder ones too."}, {"for": ["Co (fcc)"], "about": "Each activation energy counts from the lowest state in its own cell, so a boundary that binds the mover can have a higher one than the crystal and still carry more. H, B, C, N and O were made to travel only as interstitials. This sort missed its lab check, of activation energies in metals. Differences between guests in one metal were off by 0.41 eV, or 148% of their measured size. Differences between metals' self-diffusion were off by 0.50 eV, or 54% of their measured size. Most guests' measurements are of the triple product, which includes segregation, and were compared with the route's top over the guest in the perfect crystal. The median of three of our higher-energy boundaries stood for a polycrystal. Each was taken in its easiest direction, though a real polycrystal needs the harder ones too."}], "members": [{"member": "Al (fcc)", "r²SCAN": -0.56, "PBEsol": -0.46, "RPBE": -0.47}, {"member": "Co (fcc)"}, {"member": "Cu (fcc)", "r²SCAN": -0.47, "PBEsol": -0.42, "RPBE": -0.39}, {"member": "Mo (bcc)", "r²SCAN": -2.74, "PBEsol": -2.6, "RPBE": -2.47}, {"member": "Rh (fcc)", "r²SCAN": -0.81, "PBEsol": -0.79, "RPBE": -0.73}, {"member": "Ag (fcc)", "r²SCAN": -0.19, "PBEsol": -0.22, "RPBE": -0.19}, {"member": "W (bcc)", "r²SCAN": -3.56, "PBEsol": -3.31, "RPBE": -3.2}, {"member": "Ir (fcc)", "r²SCAN": -1.23, "PBEsol": -1.09, "RPBE": -1.08}, {"member": "Au (fcc)", "r²SCAN": -0.12, "PBEsol": -0.15, "RPBE": -0.16}]}, {"quantity": "activation energy in the easiest direction less the perfect crystal's, in eV", "methods_and_checks": [{"for": ["Al (fcc)", "Cu (fcc)", "Mo (bcc)", "Rh (fcc)", "Ag (fcc)", "W (bcc)", "Ir (fcc)", "Au (fcc)"], "about": "r²SCAN forms and saddles in the DFT code, from a learned potential's search, with the other methods as single points on those structures, scaled to their own lattices. They're at 0 K, with one defect in a small periodic cell. Each activation energy counts from the lowest state in its own cell, so a boundary that binds the mover can have a higher one than the crystal and still carry more. H, B, C, N and O were made to travel only as interstitials. This sort missed its lab check, of activation energies in metals. Differences between guests in one metal were off by 0.41 eV, or 148% of their measured size. Differences between metals' self-diffusion were off by 0.50 eV, or 54% of their measured size. Most guests' measurements are of the triple product, which includes segregation, and were compared with the route's top over the guest in the perfect crystal. The median of three of our higher-energy boundaries stood for a polycrystal. Each was taken in its easiest direction, though a real polycrystal needs the harder ones too."}, {"for": ["Co (fcc)"], "about": "Each activation energy counts from the lowest state in its own cell, so a boundary that binds the mover can have a higher one than the crystal and still carry more. H, B, C, N and O were made to travel only as interstitials. This sort missed its lab check, of activation energies in metals. Differences between guests in one metal were off by 0.41 eV, or 148% of their measured size. Differences between metals' self-diffusion were off by 0.50 eV, or 54% of their measured size. Most guests' measurements are of the triple product, which includes segregation, and were compared with the route's top over the guest in the perfect crystal. The median of three of our higher-energy boundaries stood for a polycrystal. Each was taken in its easiest direction, though a real polycrystal needs the harder ones too."}], "members": [{"member": "Al (fcc)", "r²SCAN": 0.08, "PBEsol": 0.05, "RPBE": 0.08}, {"member": "Co (fcc)"}, {"member": "Cu (fcc)", "r²SCAN": -0.26, "PBEsol": -0.31, "RPBE": -0.24}, {"member": "Mo (bcc)", "r²SCAN": -0.22, "PBEsol": -0.27, "RPBE": -0.39}, {"member": "Rh (fcc)", "r²SCAN": -0.94, "PBEsol": -0.87, "RPBE": -0.81}, {"member": "Ag (fcc)", "r²SCAN": -0.2, "PBEsol": -0.26, "RPBE": -0.16}, {"member": "W (bcc)", "r²SCAN": -0.28, "PBEsol": -0.37, "RPBE": -0.46}, {"member": "Ir (fcc)", "r²SCAN": -0.16, "PBEsol": -0.67, "RPBE": -0.3}, {"member": "Au (fcc)", "r²SCAN": -0.17, "PBEsol": -0.28, "RPBE": -0.13}]}, {"quantity": "activation energy of that mover's dilute flux in the easiest direction less the perfect crystal's, in eV (with the segregation energy counted)", "methods_and_checks": [{"for": ["Al (fcc)", "Cu (fcc)", "Mo (bcc)", "Rh (fcc)", "Ag (fcc)", "W (bcc)", "Ir (fcc)", "Au (fcc)"], "about": "r²SCAN forms and saddles in the DFT code, from a learned potential's search, with the other methods as single points on those structures, scaled to their own lattices. They're at 0 K, with one defect in a small periodic cell. Each activation energy counts from the lowest state in its own cell, so a boundary that binds the mover can have a higher one than the crystal and still carry more. H, B, C, N and O were made to travel only as interstitials. This sort missed its lab check, of activation energies in metals. Differences between guests in one metal were off by 0.41 eV, or 148% of their measured size. Differences between metals' self-diffusion were off by 0.50 eV, or 54% of their measured size. Most guests' measurements are of the triple product, which includes segregation, and were compared with the route's top over the guest in the perfect crystal. The median of three of our higher-energy boundaries stood for a polycrystal. Each was taken in its easiest direction, though a real polycrystal needs the harder ones too."}, {"for": ["Co (fcc)"], "about": "Each activation energy counts from the lowest state in its own cell, so a boundary that binds the mover can have a higher one than the crystal and still carry more. H, B, C, N and O were made to travel only as interstitials. This sort missed its lab check, of activation energies in metals. Differences between guests in one metal were off by 0.41 eV, or 148% of their measured size. Differences between metals' self-diffusion were off by 0.50 eV, or 54% of their measured size. Most guests' measurements are of the triple product, which includes segregation, and were compared with the route's top over the guest in the perfect crystal. The median of three of our higher-energy boundaries stood for a polycrystal. Each was taken in its easiest direction, though a real polycrystal needs the harder ones too."}], "members": [{"member": "Al (fcc)", "r²SCAN": -0.49, "PBEsol": -0.41, "RPBE": -0.39}, {"member": "Co (fcc)"}, {"member": "Cu (fcc)", "r²SCAN": -0.74, "PBEsol": -0.73, "RPBE": -0.64}, {"member": "Mo (bcc)", "r²SCAN": -2.96, "PBEsol": -2.88, "RPBE": -2.86}, {"member": "Rh (fcc)", "r²SCAN": -1.75, "PBEsol": -1.66, "RPBE": -1.54}, {"member": "Ag (fcc)", "r²SCAN": -0.39, "PBEsol": -0.48, "RPBE": -0.36}, {"member": "W (bcc)", "r²SCAN": -3.84, "PBEsol": -3.68, "RPBE": -3.66}, {"member": "Ir (fcc)", "r²SCAN": -1.39, "PBEsol": -1.76, "RPBE": -1.37}, {"member": "Au (fcc)", "r²SCAN": -0.28, "PBEsol": -0.44, "RPBE": -0.28}]}]}